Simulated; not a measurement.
{"formula": "BaTa4O11", "space_group": "R32", "property": "band gap", "method": {"name": "HSE06, without phonons or spin–orbit coupling, but for the values that name the coupling", "program": "dft"}, "notes": ["HSE06's band edges were sought on its k-mesh, at points where the ground state's bands lie at or near their edges, and where its own levels pointed to a narrower gap. So a place that symmetry doesn't fix is usually taken from those bands, and is only rough.", "The change that spin–orbit coupling makes to the gap is from HSE06 made self-consistent with it.", "Coordinates of k are in the reciprocal axes of the conventional cell."], "structure": {"cell": {"a": 6.284, "c": 36.979}, "sites": [["Ba", "6c", 0, 0, 0.0771], ["Ta", "6c", 0, 0, 0.2493], ["Ta", "9d", 0.6266, 0, 0], ["Ta", "9e", 0.3565, 0, 0.5], ["O", "6c", 0, 0, 0.1556], ["O", "6c", 0, 0, 0.3431], ["O", "9d", 0.2467, 0, 0], ["O", "9e", 0.7564, 0, 0.5], ["O", "18f", 0.034, 0.7648, 0.2816], ["O", "18f", 0.043, 0.2718, 0.7819]], "relaxed_in": "r²SCAN", "starting_structure": "a guess, made by putting other elements into another crystal's structure, and relaxing or resizing it with learned potentials"}, "values": {"band_gap_eV": 4.82, "gap_type": "indirect", "valence_top_at": "Γ", "conduction_bottom_at": "zone-boundary point k = (0, 0.5, 1)", "least_direct_gap_eV": 4.99, "least_direct_gap_at": "near k = (0, 0.29, 0.3)", "band_gap_with_spin_orbit_eV": 4.69, "least_direct_gap_with_spin_orbit_eV": 4.91}, "ground_state": {"method": "r²SCAN", "program": "dft", "energy_above_hull_meV_per_atom": 2, "band_gap_eV": 3.8, "band_gap_with_spin_orbit_eV": 3.67, "magnetic_order": "none"}, "notes_on_the_results": {"on_the_method": {"known_error": "In our tests on 35 oxides of early transition metals to which it gave over 4 eV, HSE06's gap was always wider than the measured one, mostly an edge of absorption, by 1.0 eV on average."}}, "run_times": {"this_property": ["HSE06 single point with band energies, 2 runs (32 atoms, 16 k-points): 36 s (bands at 1 k-point) and 40 s (bands at 2 k-points) on 16 vCPUs (AMD EPYC).", "HSE06+SOC single point with band energies (32 atoms, 16 k-points, bands at 2 k-points): 3.8 min on 32 vCPUs (AMD EPYC).", "Together these used 2.4 vCPU-hours."]}}